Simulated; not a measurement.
{"series": "Single impacts of Ar at 25 eV on monoclinic HfO₂(-111), along the normal, aimed at a point 0.1 Å from the highest atom", "what_changes": "the surface's ending or coverage, and with it the atoms at the aim", "about": "These values are gathered from the members' own records, and the series may have further members that aren't given here. A pair of members is compared in the methods that have both. The methods disagree on it if two put it in opposite orders, each by more than any stated margin, and it's otherwise too close to tell if one is within that margin. Signs are counted likewise. A percentage is null where the mean size is within the margin. Agreement between methods doesn't show that they're right.", "quantities": [{"quantity": "the share of its energy that the projectile takes away, in %", "methods_and_checks": ["Each value is from one trajectory of a neutral atom into a slab at rest, by Born–Oppenheimer dynamics in VASP in the functional that is named. It hasn't been checked against measurements. The periodic cells are small, which can change what leaves and the damage. Such cells were tested against much larger ones with Ar, on a learned potential. Where either cell lost an atom off its top, both lost as many in about 70%. The counts of broken bonds differed by 28% of their mean. Bonds are judged by distance."], "members": [{"member": "bare monoclinic HfO₂(-111)", "note": "In r²SCAN: The Ar is reflected, and keeps 0.46 eV (1.9% of its energy). Nothing else leaves within 311 fs. Once relaxed, atoms of the slab that have moved by over 1 Å: 3 O (the deepest began 4.6 Å beneath the host's top), of which 1 took a like atom's place. The furthest move is 2.36 Å. Bonds between its remaining atoms that are broken: 2 Hf–O. New ones: 4 Hf–O (2.15 to 2.34 Å).", "r²SCAN": 1.9}, {"member": "chlorinated monoclinic HfO₂(-111), with 2.3 terminal Cl and 6.9 bridging Cl per nm²", "note": "In r²SCAN: The Ar is reflected, and keeps 0.54 eV (2.1% of its energy). Nothing else leaves within 334 fs. Once relaxed, atoms of the slab that have moved by over 1 Å: 2 Cl and 2 O (the deepest began 1.4 Å beneath the host's top). The furthest move is 2.32 Å. Bonds between its remaining atoms that are broken: 2 Hf–O and 2 Hf–Cl. New ones: 2 Hf–Cl and 1 Hf–O (2.31 to 3.14 Å).", "r²SCAN": 2.1}, {"member": "fluorinated monoclinic HfO₂(-111), with 18.3 F per nm²", "note": "In r²SCAN: The Ar is reflected, and keeps 0.34 eV (1.4% of its energy). Nothing else leaves within 393 fs. Once relaxed, atoms of the slab that have moved by over 1 Å: 1 Hf and 5 F (the deepest began 0.3 Å beneath the host's top), of which 2 took a like atom's place. The furthest move is 3.08 Å. Bonds between its remaining atoms that are broken: 8 Hf–F and 3 Hf–O. New ones: 5 Hf–F (1.91 to 2.71 Å). Its own record lists a doubt.", "r²SCAN": 1.4, "PBEsol": 2.5}]}, {"quantity": "the projectile's greatest depth beneath the top layer of Hf atoms, in Å", "methods_and_checks": ["Each value is from one trajectory of a neutral atom into a slab at rest, by Born–Oppenheimer dynamics in VASP in the functional that is named. It hasn't been checked against measurements. That layer's height is the one above which the slab at rest has about one such atom per 30 Å²."], "members": [{"member": "bare monoclinic HfO₂(-111)", "note": "Its highest Hf, which is bonded to 6 O, lies 0.3 Å above that layer, and its highest atom of any kind 1.2 Å.", "r²SCAN": -1.77}, {"member": "chlorinated monoclinic HfO₂(-111), with 2.3 terminal Cl and 6.9 bridging Cl per nm²", "note": "Its highest Hf, which is bonded to 3 Cl and 4 O, lies 0.1 Å above that layer, and its highest atom of any kind 2.3 Å.", "r²SCAN": -3.41}, {"member": "fluorinated monoclinic HfO₂(-111), with 18.3 F per nm²", "note": "Its highest Hf, which is bonded to 3 O and 5 F, lies 0.3 Å above that layer, and its highest atom of any kind 2.1 Å. Its own record lists a doubt.", "r²SCAN": -2.97, "PBEsol": -2.97}]}, {"quantity": "the greatest kinetic energy of any of the slab's atoms, in eV", "methods_and_checks": ["Each value is from one trajectory of a neutral atom into a slab at rest, by Born–Oppenheimer dynamics in VASP in the functional that is named. It hasn't been checked against measurements."], "members": [{"member": "bare monoclinic HfO₂(-111)", "r²SCAN": 7.93}, {"member": "chlorinated monoclinic HfO₂(-111), with 2.3 terminal Cl and 6.9 bridging Cl per nm²", "r²SCAN": 13.34}, {"member": "fluorinated monoclinic HfO₂(-111), with 18.3 F per nm²", "note": "Its own record lists a doubt.", "r²SCAN": 13.26, "PBEsol": 12.84}]}, {"quantity": "the potential energy at the step with the greatest force on the projectile, in eV", "methods_and_checks": ["Single points in VASP on structures from one r²SCAN trajectory for each member, counted from the slab at rest and the projectile far away. All the methods share those structures, and what an impact leaves is partly chance, so their agreement doesn't make a jump between members a trend. No such energy has been checked against a measurement."], "members": [{"member": "bare monoclinic HfO₂(-111)", "r²SCAN": 10.02, "r²SCAN+rVV10": 9.88, "PBEsol": 9.41, "RPBE": 10.36}, {"member": "chlorinated monoclinic HfO₂(-111), with 2.3 terminal Cl and 6.9 bridging Cl per nm²", "r²SCAN": 12.81, "r²SCAN+rVV10": 12.69, "PBEsol": 11.99, "RPBE": 12.92}, {"member": "fluorinated monoclinic HfO₂(-111), with 18.3 F per nm²", "note": "Its own record lists a doubt.", "r²SCAN": 12.07, "r²SCAN+rVV10": 11.96, "PBEsol": 11.57, "RPBE": 12.51}], "agreement": {"margin": 0.2, "all methods": {"on_each_member's_sign": {"agree": 3, "disagree": 0}, "on_each_pair's_order": {"agree": 3, "disagree": 0}}, "r²SCAN+rVV10 against r²SCAN": {"on_each_member's_sign": {"agree": 3, "disagree": 0}, "on_each_pair's_order": {"agree": 3, "disagree": 0}, "mean_difference": -0.123, "mean_absolute_difference_as_percent_of_the_mean_size": 1.1, "mean_absolute_difference_in_changes_between_members_as_percent_of_their_mean_size": 1.1}, "PBEsol against r²SCAN": {"on_each_member's_sign": {"agree": 3, "disagree": 0}, "on_each_pair's_order": {"agree": 3, "disagree": 0}, "mean_difference": -0.643, "mean_absolute_difference_as_percent_of_the_mean_size": 5.5, "mean_absolute_difference_in_changes_between_members_as_percent_of_their_mean_size": 11.5}, "RPBE against r²SCAN": {"on_each_member's_sign": {"agree": 3, "disagree": 0}, "on_each_pair's_order": {"agree": 3, "disagree": 0}, "mean_difference": 0.297, "mean_absolute_difference_as_percent_of_the_mean_size": 2.6, "mean_absolute_difference_in_changes_between_members_as_percent_of_their_mean_size": 11.8}}}, {"quantity": "the lasting energy of the relaxed slab and of all that left it, in eV", "methods_and_checks": ["Single points in VASP on structures from one r²SCAN trajectory for each member, counted from the slab at rest and the projectile far away. All the methods share those structures, and what an impact leaves is partly chance, so their agreement doesn't make a jump between members a trend. No such energy has been checked against a measurement. The periodic cells are small, which can change what leaves and the damage. Such cells were tested against much larger ones with Ar, on a learned potential. Where either cell lost an atom off its top, both lost as many in about 70%. The counts of broken bonds differed by 28% of their mean. Bonds are judged by distance."], "members": [{"member": "bare monoclinic HfO₂(-111)", "r²SCAN": 1.97, "r²SCAN+rVV10": 1.79, "PBEsol": 1.74, "RPBE": 2.46}, {"member": "chlorinated monoclinic HfO₂(-111), with 2.3 terminal Cl and 6.9 bridging Cl per nm²", "r²SCAN": 1.76, "r²SCAN+rVV10": 1.85, "PBEsol": 1.57, "RPBE": 1.4}, {"member": "fluorinated monoclinic HfO₂(-111), with 18.3 F per nm²", "note": "Its own record lists a doubt.", "r²SCAN": 0.98, "r²SCAN+rVV10": 1.27, "PBEsol": 0.92, "RPBE": -0.29}], "agreement": {"margin": 0.3, "all methods": {"on_each_member's_sign": {"agree": 2, "disagree": 0, "too_close_to_tell": 1}, "on_each_pair's_order": {"agree": 2, "disagree": 0, "too_close_to_tell": 1}}, "r²SCAN+rVV10 against r²SCAN": {"on_each_member's_sign": {"agree": 3, "disagree": 0}, "on_each_pair's_order": {"agree": 2, "disagree": 0, "too_close_to_tell": 1}, "mean_difference": 0.0667, "mean_absolute_difference_as_percent_of_the_mean_size": 11.9, "mean_absolute_difference_in_changes_between_members_as_percent_of_their_mean_size": 47.5}, "PBEsol against r²SCAN": {"on_each_member's_sign": {"agree": 3, "disagree": 0}, "on_each_pair's_order": {"agree": 2, "disagree": 0, "too_close_to_tell": 1}, "mean_difference": -0.16, "mean_absolute_difference_as_percent_of_the_mean_size": 10.2, "mean_absolute_difference_in_changes_between_members_as_percent_of_their_mean_size": 17.2}, "RPBE against r²SCAN": {"on_each_member's_sign": {"agree": 2, "disagree": 0, "too_close_to_tell": 1}, "on_each_pair's_order": {"agree": 2, "disagree": 0, "too_close_to_tell": 1}, "mean_difference": -0.38, "mean_absolute_difference_as_percent_of_the_mean_size": 45.0, "mean_absolute_difference_in_changes_between_members_as_percent_of_their_mean_size": 177.8}}}]}